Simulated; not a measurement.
{"property": "local vibrational modes of a defect", "host": "monoclinic ZrO₂", "formula": "ZrO2", "defect": "Si on a site of Zr paired with an interstitial O", "symbol": "Si_Zr–O_i", "charge": "+1", "space_group_of_the_host": "P2_1/c", "series": ["Local modes of an interstitial O paired with another defect, in monoclinic ZrO₂", "Local modes of Si_Zr–O_i in monoclinic ZrO₂, by charge", "Local modes of Si_Zr–O_i(+1) across hosts"], "method": "Every value is calculated by DFT, and not measured, in the plane-wave PAW program VASP 6.6.1, and is in the meta-GGA r²SCAN unless it's under another method's name. The cell has 72 sites, on the lattice of r²SCAN in our DFT code, with one mean-value k-point, a cutoff of 500 eV and the PAW files O_GW_new, Si and Zr_sv_GW. Its charge has a uniform background, and its forces no correction for that. Each run began with a rough one in PBEsol, from neutral atoms, whose mismatch in charge can set off a BRMIX warning there. The form and spin that it starts from were the lowest at this charge in HSE06, in a search of many sites, shapes and spins in our DFT code, on an earlier build, in which this charge is stable for some Fermi levels. That leaves out states whose carrier spreads into the host's bands. Such a search misses a lower form in about 4% of cases. r²SCAN relaxed that start, and moved each light atom (O#1 and Si#2) by ±0.02 Å along three axes. The other force constants began as the perfect supercell's in r²SCAN, with guessed springs for new bonds. Those that a local mode needs were then calculated, by further moves along it, until at least 95% of it lay along calculated moves. That analysis is by our own code. To compare methods, the screened hybrid HSE06 and the GGAs PBEsol and RPBE were each set to relax the defect in that cell, and to move it there along the highest of those modes, up to three (only the highest of a degenerate set), allowing for a small change in their shape. All keep that one lattice. Each method's own would change its values. There is no dispersion term, spin–orbit coupling, temperature or zero-point expansion of the lattice.", "lab_check": "For modes of heavier atoms, r²SCAN passed a check against 45 measured lines in semiconductors, with none in an oxide. It found no mode for one. Its harmonic values of the rest were 2.0% off on average and 9% at worst, and its changes between defects in one host were 8% off, with the right sign in 269 of the 270 that were over 3%. HSE06 was about 2% off, and PBEsol and RPBE 3 to 4% too low. Over both H and heavier atoms, 45 isotope shifts were 4.6% off. Most of the measured lines were read in abstracts, reviews and tables, and no mode in a gap of the host's bands was among them.", "known_error": "In 95 defects in oxides, nitrides and other crystals with wide gaps, a cell of about twice this size changed local modes by 0.5% on average and 2.6% at most, but for one that relaxed otherwise. A 2×2×2 k-mesh changed those of about 120 defects by 0.2% on average and 3% at most. Harder PAW files at 950 eV changed 115 defects' modes by 0.5% on average and 7% at most. Moving every atom changed three defects' by at most 0.2%. A mode near a band's edge can count as local in one cell and not in another, and one can be missed if it's weakly localised, above all in a gap, or if it lies mostly on a displaced neighbour. Under 1,000 cm⁻¹ HSE06's values, which come from its forces, are now and then rough. ", "definitions": "A local mode here lies outside the perfect crystal's phonon bands (over 1% above their top, or in a gap and 2.5% clear of them), and has at least 30% of its kinetic energy on the light atoms and their neighbours. The defect's other atoms may have modes of their own, which are given apart, and only where they were calculated and lie over 2% above the bands. The point group is that of the atoms within about 3 Å of the defect, to 0.05 Å. Modes that it makes degenerate are given as one, at their mean, since the cell's shape and its k-points can split them, and can lower the point group too. Wavenumbers are harmonic unless they're called anharmonic, and are for each element's commonest isotope. Whether a mode shows in infrared absorption or Raman scattering isn't calculated. A light atom's force constants and own wavenumbers are with every other atom held, along its three principal axes, and aren't lines of a spectrum. Its quartiles are those of the wavenumbers among which its kinetic energy along that axis is shared once all atoms move. Inside the host's bands these are rough, since they rest mostly on the perfect crystal's force constants, and are no sharp lines. A small v is a vacancy.", "structure_in_r²SCAN": {"shape": "One Si lies 0.62 Å from a 7-fold site of Zr, with 6 O at 1.73 to 1.88 Å. One O lies 0.95 Å from a 3-fold site of O, with 1 O at 1.35 Å, 1 Si at 1.83 Å and 1 Zr at 2.66 Å. Those two atoms are 1.83 Å apart.", "point_group": "C1", "atoms_Å": {"O#1": "0.000 0.000 0.000", "Si#2": "0.982 1.056 -1.123", "O#3": "-0.053 -1.291 -0.385", "O#4": "1.934 2.210 -2.000", "O#5": "-0.578 1.910 -1.125", "O#6": "0.263 0.202 -2.557", "O#7": "1.618 1.844 0.393", "O#8": "2.316 -0.224 -1.471", "Zr#9": "0.496 -1.621 2.054"}, "largest_force_left_eV/Å": 0.008}, "electrons_in_r²SCAN": {"net_spin_μB": 1, "moments_in_the_atoms'_spheres_μB": {"O#1": 0.44, "O#3": 0.26, "O#5": 0.12}, "least_gap_within_one_spin_at_the_k_point_eV": 1.16, "energies_of_other_net_spins_above_it_unrelaxed_eV": {"3 μB": 4.38}}, "top_of_the_host's_phonon_bands_in_r²SCAN": "806 cm⁻¹, from the force constants of a perfect cell of 144 sites. Those lack the long-range field of the longest longitudinal optical waves, which may lie higher, or in a gap. Without that field a gap among the optical bands can also close, and a mode in it then isn't listed.", "local_modes": [{"r²SCAN_wavenumber_cm⁻¹": 1068, "degeneracy": 1, "lies": "33% above the host's phonon bands", "motion": "It mainly stretches O#3–O#1.", "shares_of_its_kinetic_energy": {"O#1": 0.49, "O#3": 0.49}, "moves_for_a_longest_of_1": {"O#1": "0.08 0.97 0.23", "Si#2": "-0.03 0.05 0.00", "O#3": "-0.06 -0.95 -0.29"}, "changes_of_bonds_with_those_moves": {"O#1–O#3": 1.99, "O#1–Si#2": -0.45, "O#1–Zr#9": 0.41}, "isotopes_in_r²SCAN": [{"change": "¹⁸O in place of ¹⁶O at O#1", "wavenumber_cm⁻¹": 1039, "shift_cm⁻¹": -29.7}, {"change": "¹⁸O in place of ¹⁶O at O#3", "wavenumber_cm⁻¹": 1039, "shift_cm⁻¹": -29.4}], "by_method_cm⁻¹": {"r²SCAN": 1068, "HSE06": 1246, "PBEsol": 1040, "RPBE": 1012}, "methods'_range_as_%_of_their_mean": 21.5}], "light_atoms_in_r²SCAN": [{"atom": "O#1", "neighbours_Å": {"O#3": 1.349, "Si#2": 1.828, "Zr#9": 2.663}, "principal_axes": [{"axis": "0.09 0.97 0.21", "force_constant_eV/Å²": 35.9, "own_wavenumber_cm⁻¹": 781, "quartiles_cm⁻¹": [220, 670, 1070]}, {"axis": "0.45 0.15 -0.88", "force_constant_eV/Å²": 14.5, "own_wavenumber_cm⁻¹": 497, "quartiles_cm⁻¹": [410, 520, 570]}, {"axis": "0.89 -0.17 0.43", "force_constant_eV/Å²": 4.23, "own_wavenumber_cm⁻¹": 268, "quartiles_cm⁻¹": [200, 240, 320]}]}, {"atom": "Si#2", "neighbours_Å": {"O#4": 1.734, "O#5": 1.777, "O#6": 1.817, "O#7": 1.823, "O#1": 1.828, "O#8": 1.881}, "principal_axes": [{"axis": "-0.68 -0.58 0.45", "force_constant_eV/Å²": 33.2, "own_wavenumber_cm⁻¹": 568, "quartiles_cm⁻¹": [460, 560, 680]}, {"axis": "0.34 0.28 0.90", "force_constant_eV/Å²": 20.7, "own_wavenumber_cm⁻¹": 449, "quartiles_cm⁻¹": [340, 440, 500]}, {"axis": "-0.65 0.76 0.00", "force_constant_eV/Å²": 18.4, "own_wavenumber_cm⁻¹": 422, "quartiles_cm⁻¹": [320, 370, 480]}]}], "bonds_by_method_Å": {"O#1–O#3": {"r²SCAN": 1.349, "HSE06": 1.307, "PBEsol": 1.358, "RPBE": 1.371}, "mean from Si#2 to O#4 and O#5": {"r²SCAN": 1.756, "HSE06": 1.756, "PBEsol": 1.771, "RPBE": 1.767}}, "host_crystal": {"primitive_cell_Å": ["5.1534 0.0000 -0.0098", "0.0000 5.2249 0.0000", "-0.8617 0.0000 5.2606"], "supercell_matrices": {"72 sites": [[-1, 1, 1], [-1, -1, 1], [1, 0, 2]]}}, "run_times": ["r²SCAN relaxation, force constants and local modes, in VASP, in the small cell (73 atoms): 5,641 s on 16 vCPUs (AMD EPYC).", "HSE06 relaxation and displacements, in VASP, in the small cell (73 atoms): 7,404 s on 32 vCPUs (AMD EPYC).", "PBEsol relaxation and displacements, in VASP, in the small cell (73 atoms): 1,763 s on 16 vCPUs (Intel Xeon).", "RPBE relaxation and displacements, in VASP, in the small cell (73 atoms): 1,720 s on 16 vCPUs (AMD EPYC).", "r²SCAN single point at another spin, in VASP, in the small cell (73 atoms): 272 s on 16 vCPUs (AMD EPYC)."]}